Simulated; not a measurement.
{"what": "One Ar atom of 50 eV hits α-quartz SiO₂(0001) with 9.7 geminal silanols per nm², after 9.7 exchanges per nm² of OH for F, along the normal, as an ion from a plasma would", "aimed_at": "a point 0.1 Å from the highest Si atom", "series": "Other records change one of the energy, the projectile, the angle, the aim and the surface.", "method": "Born–Oppenheimer dynamics on r²SCAN forces from plane-wave PAW DFT in VASP, at a cutoff of 400 eV, with the PAW files Si_GW, O_GW_new, H_GW, F_GW_new and Ar_GW, the Γ point, Gaussian smearing of 0.08 eV and no dipole correction. Our script moved the atoms by velocity Verlet, with a varying time step. The slab was relaxed in r²SCAN, to forces of 0.04 eV/Å, and starts at rest, with no thermal or zero-point motion. The Ar arrives as a neutral atom with 50 eV far from the surface, and stands for an ion that has been neutralised on its way in. The atoms at the slab's back are on weak springs, with friction and a mass of at least 16 daltons, so that they take up the shock as a deep solid would. Atoms over 4.8 Å to the side of the first contact have a weaker friction, which takes up what would have spread sideways, unless the projectile has touched them or they're off their sites. Spin-polarised states are tried as atoms come loose. They're also tried every 70 steps while a bond is broken. If a trial's state is lower, and the atom or group that gains the moment is loose, that gets the difference back as motion, having been pulled back by too high a state. Otherwise the difference is lost. Whatever comes clear of the slab is taken out of the cell, and its energy is corrected for the rest of its way by calculating it and the slab apart. The run ends 60 fs after the last atom had 1 eV or was on its way out, or at a limit of time or steps. It goes on for up to 510 fs after the hardest collision while a halogen, or a projectile heavier than He, is driven in and most of the energy is potential, since it may then rebound. If a bond has changed, an atom other than H is over 2 Å from its place, or the slab has gained or lost an atom, it's then relaxed with its back held, which is a sudden quench.", "surface": "The slab was cut from the bulk crystal, with five planes of Si. Its lowest layers are held at the bulk's places, and their cut bonds are capped with OH. Its top was annealed with the learned potential PET-MAD-S 1.6, and r²SCAN+rVV10 then chose among several forms. The modified layer is the lowest of 47,243 structures that a search on learned potentials tried, of which r²SCAN+rVV10 in our DFT code relaxed and ranked the best. It needn't be the form that a plasma leaves. The cell is Si₃₅O₇₀F₁₄H₁₄, over 144 Å², and 9.5 Å thick. Here only 49 atoms count as its back, and the rest are free. Before the impact, as judged by distance, 14 of the cell's 14 F atoms are already bonded to the host (as 7 SiF₂).", "known_errors": "This is one trajectory, and no yield or mean. The first collision changes smoothly with the aim and the energy, but what leaves and what damage stays can change wholly with a shift of a few tenths of an Å, as a real surface's vibrations would bring. The surface is undamaged, where one under a plasma is soon disordered. The electrons stay in their ground state, so an ion's neutralisation energy and any heating of the electrons are left out. Along the part of its path that lies no more than 1 Å outside the slab, Lindhard and Scharff's formula puts the projectile's loss to them at 1.1 eV (2% of its energy), which is only a rough guide for so slow an atom, and ignores the slab's gap, which should lessen it. The usual cells' sizes and frictions were tested with the learned potential NEP89 and a ZBL repulsion, on 780 impacts of Ar at 25 to 75 eV on 13 surfaces, against cells of about 800 to 1,500 atoms, which for the amorphous ones were wider but no deeper. The projectile's fate was the same in 97%, and the energy that it kept differed by a mean 0.4% of the impact's. Where either cell lost an atom off its top, both lost as many in about 70%. The counts of broken bonds differed by 28% of their mean. This sort of impact hasn't been checked against measurements.", "depths": "Depths count down from the host's top, which is the highest atom of its own elements in the slab at rest, outside any loose molecule, and are negative above that. Bonds are judged by distance.", "first_atoms_near_the_line_of_flight_in_r²SCAN": [{"atom": "F", "depth_Å": -1.31, "off_the_line_by_Å": 0.91, "bonded_to": "1 Si", "its_shortest_bond_Å": 1.57, "Bader_charge_e": -0.82}, {"atom": "Si", "depth_Å": 0.0, "off_the_line_by_Å": 0.1, "bonded_to": "2 O and 2 F", "its_shortest_bond_Å": 1.57, "Bader_charge_e": 3.25}, {"atom": "F", "depth_Å": -0.38, "off_the_line_by_Å": 1.53, "bonded_to": "1 Si", "its_shortest_bond_Å": 1.58, "Bader_charge_e": -0.83}, {"atom": "O", "depth_Å": 0.55, "off_the_line_by_Å": 1.41, "bonded_to": "2 Si", "its_shortest_bond_Å": 1.6, "Bader_charge_e": -1.61}], "outcome_in_r²SCAN": "The Ar is reflected, and keeps 0.79 eV (1.6% of its energy). Nothing else leaves within 367 fs. Once relaxed, atoms of the slab that have moved by over 1 Å: 1 Si, 2 O and 6 F (the deepest began 0.6 Å beneath the host's top). The furthest move is 4.62 Å. Bonds between its remaining atoms that are broken: 2 Si–F. New ones: 2 Si–F and 2 Si–O (1.65 to 1.74 Å).", "the_trajectory_in_r²SCAN": {"fs": 367, "steps": 177, "the_projectile's_greatest_depth_Å": -1.0, "its_closest_approaches_Å": {"F": 1.51, "O": 2.13, "Si": 1.55}, "what_came_clear": [{"what": "Ar", "through": "the top", "clear_after_fs": 293, "kinetic_energy_far_away_eV": 0.79, "degrees_from_the_normal": 22, "turned_by_degrees": 158, "cost_of_the_rest_of_its_way_when_taken_out_eV": 0.01}], "greatest_kinetic_energy_of_one_of_the_slab's_atoms_eV": {"Si": {"in_the_trajectory": 6.4, "from_a_head-on_collision_of_two_free_atoms": 48.48}, "O": {"in_the_trajectory": 5.46, "from_a_head-on_collision_of_two_free_atoms": 40.84}, "F": {"in_the_trajectory": 18.38, "from_a_head-on_collision_of_two_free_atoms": 43.68}}, "where_the_energy_is_at_the_end_eV": {"the_motion_of_all_that_left": 0.79, "the_motion_of_all_that_stayed": 9.78, "potential_energy": 18.31, "taken_up_by_friction": 21.49, "lost_by_the_total's_error": -0.37}, "some_steps": {"columns": ["fs", "the projectile's depth, Å", "its kinetic energy, eV", "its nearest atom, Å", "the slab's kinetic energy, eV", "the potential energy, eV"], "rows": [[0.8, -4.43, 50.0, "F 3.25", 0.0, -0.01], [5.0, -3.78, 49.87, "F 2.63", 0.0, 0.12], [9.2, -3.13, 48.41, "F 2.05", 0.03, 1.52], [13.4, -2.51, 40.38, "F 1.59", 1.22, 8.34], [19.0, -1.83, 25.91, "F 1.65", 13.84, 10.12], [24.9, -1.31, 12.33, "Si 1.55", 22.71, 14.89], [25.9, -1.26, 10.23, "Si 1.55", 24.22, 15.48], [38.0, -1.01, 5.02, "O 2.16", 25.67, 19.17], [66.5, -1.14, 1.97, "F 1.99", 16.39, 31.1], [137.9, -2.04, 0.73, "O 2.96", 17.19, 26.81], [200.6, -3.16, 0.79, "F 3.33", 14.95, 24.16], [264.7, -4.33, 0.79, "F 3.55", 13.57, 20.98], [307.5, null, null, null, 13.27, 18.21], [347.8, null, null, null, 11.9, 17.19]]}}, "the_hardest_collision": {"about": "The step with the greatest force on the projectile, before anything had left. Its potential energy counts from the slab at rest and the projectile far away, and is a single point in each method on r²SCAN's structures.", "fs": 24.9, "depth_Å": -1.31, "nearest_atom": "Si", "distance_Å": 1.55, "r²SCAN_force_eV_per_Å": 41.3, "the_projectile's_kinetic_energy_eV": 12.33, "potential_energy_eV": {"r²SCAN": 14.89, "r²SCAN+rVV10": 14.72, "PBEsol": 14.29, "RPBE": 15.53}, "the_methods'_spread": "1.24 eV, which is 2% of the impact's energy"}, "afterwards": {"about": "The slab was relaxed in r²SCAN to forces of 0.07 eV/Å, which can leave a few tenths of an eV of strain. The lasting energy is that of this slab, and of each atom or group that was taken out, relaxed and at rest, over the untouched slab's and the free projectile's. The other methods' are single points on r²SCAN's structures.", "lasting_energy_eV (negative is downhill)": {"r²SCAN": 7.91, "r²SCAN+rVV10": 7.87, "PBEsol": 7.14, "RPBE": 7.9}, "methods_on_its_sign": "they agree", "starting_places_with_no_like_atom_within_1_Å": "1 Si, 2 O and 6 F", "the_furthest_moves_of_over_1_Å": ["F from -0.71 0.57 1.31 to -3.88 1.68 -1.86", "F from 0.47 -1.46 0.38 to -0.92 -3.51 -2.22", "Si from -0.09 -0.03 0.00 to -0.72 0.19 -2.30", "F from 1.40 -6.23 0.38 to 0.93 -5.28 1.53", "F from 0.20 -4.21 1.31 to -0.25 -3.24 0.57", "O from 1.11 0.87 -0.55 to 0.67 0.41 -1.59", "F from -5.33 2.16 1.31 to -6.37 2.66 1.38", "O from -3.49 2.46 -0.55 to -4.29 3.13 -0.08", "F from -4.13 0.13 0.38 to -4.66 0.79 1.10"]}, "starting_structure": {"about": "36 atoms at and beneath the first contact, relaxed in r²SCAN. All places are in Cartesian Å, with x and y from the aim, and z from the host's top. The line of flight crosses x = y = 0 at z = 0.00.", "cell": [[6.439, 11.153, 0.0], [-12.878, 0.0, 0.0], [0.0, 0.0, 23.5]], "r²SCAN_gap_on_these_k-points_eV": 6.55, "atoms": ["F -0.71 0.57 1.31", "F 0.20 -4.21 1.31", "F 2.96 3.75 1.31", "F 3.87 -1.02 1.30", "F 0.47 -1.46 0.38", "F -0.44 3.32 0.38", "F -4.13 0.13 0.38", "F 4.16 1.73 0.37", "Si -0.09 -0.03 0.00", "Si 3.59 3.15 0.00", "Si 4.51 -1.63 0.00", "Si -1.01 4.74 0.00", "Si 0.83 -4.81 0.00", "Si -4.70 1.56 0.00", "Si -3.77 -3.22 0.00", "O 1.11 0.87 -0.55", "O -2.57 -2.32 -0.55", "O -3.49 2.46 -0.55", "O 2.03 -3.91 -0.55", "O -1.22 -0.17 -1.15", "O 3.39 -1.76 -1.16", "O 2.46 3.02 -1.15", "Si 1.49 1.88 -1.76", "Si -2.19 -1.31 -1.76", "Si 2.41 -2.90 -1.76", "Si -3.11 3.47 -1.75", "O 1.10 -2.20 -2.38", "O 0.17 2.58 -2.38", "O -3.50 -0.60 -2.37", "O 2.22 1.06 -2.95", "O -1.46 -2.13 -2.95", "O -2.38 2.65 -2.95", "Si 0.01 -2.40 -3.56", "Si -0.91 2.38 -3.56", "O -0.87 0.88 -4.15", "O 0.34 -1.36 -4.75"]}, "run_times": ["r²SCAN relaxation in VASP (133 atoms): 771 s on 32 vCPUs (AMD EPYC).", "single points of a free atom or molecule in VASP, in several spin states (r²SCAN) (1 atoms): 32 s on 16 vCPUs (AMD EPYC).", "a leg of a r²SCAN trajectory in VASP, 2 runs (134 atoms): 1,157 to 7,275 s each on 32 vCPUs (AMD EPYC).", "r²SCAN relaxation in VASP, after an impact, 2 runs (133 atoms): 551 to 4,065 s each on 32 vCPUs (AMD EPYC, Intel Xeon).", "single points in VASP (r²SCAN, r²SCAN+rVV10, PBEsol, RPBE), 3 runs (133 to 134 atoms): 204 to 406 s each on 32 vCPUs (AMD EPYC, Intel Xeon).", "single points of a free atom or molecule in VASP, in several spin states (r²SCAN, r²SCAN+rVV10, PBEsol, RPBE) (1 atoms): 54 s on 16 vCPUs (AMD EPYC).", "r²SCAN single point in VASP, with Bader's charges by critic2 (133 atoms): 156 s on 32 vCPUs (AMD EPYC)."]}